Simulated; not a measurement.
{"property": "how strain changes a point defect's energies", "host": "zircon-type HfSiO4", "formula": "HfSiO4", "defect": "La on a site of Hf paired with N on a site of O", "symbol": "La_Hf–N_O", "method": "Plane-wave PAW DFT, in a supercell of 180 sites with one k-point away from Γ, Gaussian smearing of 0.01 eV and no symmetry, at 0 K and without vibrations, dispersion or spin–orbit coupling. Each charge starts from its own lowest site, structure and spin, which a search of many sites, rebonded shapes and random moves had found in r²SCAN and HSE06, without strain and with an older build. HSE06 relaxed the atoms to 0.005 eV/Å without strain, and to 0.01 at each strain of the series. DD-r²SCAN and r²SCAN each moved the atoms again, without strain. Each method has its own lattice and elastic constants, and its cutoff's middle is 510 eV in HSE06, 570 eV in DD-r²SCAN and 570 eV in r²SCAN. DD-r²SCAN is a dielectric-dependent global hybrid on r²SCAN, whose 26.9% of exact exchange is the inverse of r²SCAN's optical permittivity. Each relaxed cell was searched for lower electronic states, with an open shell's net spin held. A strained one starts from the unstrained structure and magnetic order, so another form may come lower under strain. Dipoles come from the stress less the perfect supercell's, averaged over the defect's own symmetry. Charged formation energies have Kumagai and Oba's correction, with r²SCAN's static permittivity and its slope in the strain. Their dipoles take the band edge's own slope, in place of the program's estimated offset.", "known_error": "Against measurements, and as a share of their mean size, HSE06 missed the volumes of 12 dopants in Si, Ge, GaAs and diamond by 20% on average, the pressure shifts of 16 levels in Si, Ge, GaAs and InP by 19%, and the traceless dipoles of 6 defects in Si and diamond by 26%, with every clear sign right. Most of those levels' shifts are largely the band's own. No other host was checked, and so no oxide or nitride.", "definitions": "Strain and stress are positive in tension. The conventional cell's a lies along x and its b in the plane of x and y, and tensors are listed as xx, yy, zz, yz, xz and xy. The elastic dipole is minus the formation energy's slope in the strain, with the atoms' chemical potentials fixed. The relaxation volume is that energy's slope in the pressure, where 1 Å³ is 6.24 meV/GPa. It's the crystal's change of volume at a fixed number of sites. An atom's listed neighbours are only its nearest, and may leave out bonds that are over about a tenth longer. A charged defect's values depend on where its electrons go, and have the Fermi level tied to the valence band's top unless they name the conduction band. Where a strain splits either edge, dipoles and slopes take its mean, while the series takes the highest valence state and the lowest conduction one. Under biaxial strain the crystal is a film on the named plane with a free face, and under uniaxial stress a bar along the named direction with free sides, both by linear elasticity. Slopes are for the printed orientation under each equivalent plane or direction. The series takes at each sign the one that lowers the energy most, as if the defect could turn. Each charge is oriented and turned by itself, so the difference of two charges' printed slopes needn't be a level's. The values hold only for the printed form and its copies under the host's symmetry. Any form on an unlike site or along an unlike bond wasn't strained, though it can lie close in energy and have slopes of the other sign.", "notes": ["At the charge -1: In the search this pair lay above its separated parts at every Fermi level, so it isn't bound, and would last only while they can't move.", "At the charge -2: In the search this pair lay above its separated parts at every Fermi level, so it isn't bound, and would last only while they can't move.", "By the search it can also take the charge +1, +3 and +4, at which it wasn't strained.", "All the methods share a supercell and k-point that needn't have the host's symmetry. Where an unpaired electron has nearly equal orbitals to choose from, that can pick one or turn the dipole."], "host_crystal": {"space_group": "I4_1/amd", "a_b_c_Å": {"HSE06": [6.591, 6.591, 5.958], "DD-r²SCAN": [6.552, 6.552, 5.937], "r²SCAN": [6.581, 6.581, 5.971]}, "volume_per_atom_Å3": {"HSE06": 10.78, "DD-r²SCAN": 10.62, "r²SCAN": 10.78}, "bulk_modulus_GPa": {"HSE06": 231, "DD-r²SCAN": 248, "r²SCAN": 235}, "elastic_constants_in_HSE06_GPa": {"C11": 438, "C12": 66, "C13": 155, "C33": 507, "C44": 116, "C66": 53}, "band_gap_eV": {"HSE06": 7.24, "DD-r²SCAN": 8.67, "r²SCAN": 5.99}, "gap_under_pressure_meV_per_GPa": {"HSE06": 24.6, "DD-r²SCAN": 24.3, "r²SCAN": 24.8}, "dipole_to_add_per_unit_charge_for_the_conduction_band_in_HSE06_eV": [5.8, 5.8, 5.3, 0.0, 0.0, 0.0]}, "states": [{"charge": 0, "net_spin_μB": 2, "structure_in_HSE06": {"point_group_within_0.04_Å": "m", "in_words": "One La has 7 O at 2.29 to 2.46 Å, 1 N at 2.65 Å, 1 Si at 3.01 Å and 1 Si at 3.19 Å, and lies on a site of Hf, which in the perfect crystal has 8 neighbours at a mean 2.19 Å. One N has 1 Si at 1.78 Å and 1 Hf at 2.26 Å, and lies 0.35 Å from a site of O, which in the perfect crystal has 3 neighbours at a mean 2.00 Å. The largest moments, in μB, are 1.48 on N.", "nearest_atoms_Å": ["La 0.00 -0.69 -1.14", "N 0.00 0.68 1.14", "Si 0.00 -0.85 2.05", "Hf 0.00 2.81 0.36", "O 0.01 -2.96 -1.47", "O 2.26 -0.63 -0.69", "O -2.26 -0.64 -0.69", "O -0.01 1.62 -1.43", "O 1.29 -0.67 -3.17", "O -1.29 -0.67 -3.17", "O 0.00 -1.98 0.96", "Si 0.00 -0.67 -4.14"]}, "Bader_charges_and_volumes_in_HSE06": "La +2.25 e and 15.6 Å³; N -0.90 e and 13.9 Å³; the perfect host's Hf +2.85 e and 9.4 Å³; the perfect host's O -1.54 e and 13.1 Å³; the perfect host's Si +3.30 e and 2.8 Å³", "elastic_dipole_eV": {"HSE06": [26.2, 32.0, 28.6, -1.4, 0.0, 0.0], "DD-r²SCAN": [28.1, 35.0, 30.3, -1.4, 0.0, 0.0], "r²SCAN": [27.4, 31.8, 28.8, -1.6, 0.0, 0.0]}, "relaxation_volume_Å3": {"HSE06": 20.1, "DD-r²SCAN": 20.2, "r²SCAN": 20.0}, "slopes_of_the_formation_energy": {"meV_per_%_of_biaxial_strain": {"(0 0 1)": {"HSE06": -407, "DD-r²SCAN": -446, "r²SCAN": -413}}, "meV_per_%_of_strain_under_uniaxial_stress": {"[1 0 0]": {"HSE06": -164, "DD-r²SCAN": -175, "r²SCAN": -173}, "[0 1 0]": {"HSE06": -224, "DD-r²SCAN": -248, "r²SCAN": -219}}}}, {"charge": -1, "net_spin_μB": 1, "structure_in_HSE06": {"point_group_within_0.04_Å": "1", "in_words": "One La has 7 O at 2.31 to 2.48 Å, 1 N at 2.51 Å and 2 Si at 3.05 to 3.08 Å, and lies on a site of Hf, which in the perfect crystal has 8 neighbours at a mean 2.19 Å. One N has 1 Si at 1.69 Å and 1 Hf at 2.14 Å, and lies 0.26 Å from a site of O, which in the perfect crystal has 3 neighbours at a mean 2.00 Å. The largest moments, in μB, are 0.73 on N.", "nearest_atoms_Å": ["La -0.02 -0.67 -1.07", "N 0.02 0.66 1.06", "Si -0.05 -0.74 2.01", "Hf -0.04 2.70 0.41", "O 2.26 -0.68 -0.70", "O -0.03 -2.96 -1.44", "O -0.07 1.62 -1.45", "O -2.31 -0.66 -0.69", "O 1.25 -0.67 -3.16", "O -1.33 -0.67 -3.15", "O -0.07 -2.00 1.02", "Si -0.04 -0.67 -4.11"]}, "Bader_charges_and_volumes_in_HSE06": "La +2.24 e and 15.5 Å³; N -1.49 e and 14.9 Å³", "elastic_dipole_eV": {"HSE06": [27.3, 30.4, 29.9, -1.3, -0.9, -0.2], "DD-r²SCAN": [29.3, 32.8, 31.6, -1.4, -1.0, -0.2], "r²SCAN": [28.3, 30.4, 30.1, -1.4, -0.9, -0.2]}, "relaxation_volume_Å3": {"HSE06": 20.2, "DD-r²SCAN": 20.1, "r²SCAN": 20.1}, "relaxation_volume_with_the_Fermi_level_at_the_conduction_band_Å3": {"HSE06": 16.2, "DD-r²SCAN": 16.2, "r²SCAN": 16.1}, "slopes_of_the_formation_energy": {"meV_per_%_of_biaxial_strain": {"(0 0 1)": {"HSE06": -394, "DD-r²SCAN": -428, "r²SCAN": -399}}, "meV_per_%_of_strain_under_uniaxial_stress": {"[1 0 0]": {"HSE06": -171, "DD-r²SCAN": -185, "r²SCAN": -178}, "[0 1 0]": {"HSE06": -204, "DD-r²SCAN": -221, "r²SCAN": -200}}}}, {"charge": -2, "net_spin_μB": 0, "structure_in_HSE06": {"point_group_within_0.1_Å": "m", "in_words": "One La has 7 O at 2.32 to 2.50 Å, 1 N at 2.40 Å and 2 Si at 3.00 to 3.08 Å, and lies on a site of Hf, which in the perfect crystal has 8 neighbours at a mean 2.19 Å. One N has 1 Si at 1.63 Å and 1 Hf at 1.97 Å, and lies 0.20 Å from a site of O, which in the perfect crystal has 3 neighbours at a mean 2.00 Å.", "nearest_atoms_Å": ["La 0.00 -0.65 -1.01", "N 0.00 0.64 1.01", "Si 0.00 -0.67 1.98", "Hf 0.00 2.53 0.46", "O -0.01 1.62 -1.48", "O 2.30 -0.70 -0.71", "O -2.30 -0.72 -0.71", "O 0.01 -2.96 -1.42", "O 0.00 -2.02 1.06", "O 1.29 -0.67 -3.15", "O -1.30 -0.67 -3.15", "Si 0.00 -0.68 -4.10"]}, "Bader_charges_and_volumes_in_HSE06": "La +2.22 e and 15.6 Å³; N -2.01 e and 15.7 Å³", "elastic_dipole_eV": {"HSE06": [29.9, 30.9, 35.3, -1.8, 0.0, 0.0], "DD-r²SCAN": [32.0, 33.0, 37.1, -1.8, 0.0, 0.0], "r²SCAN": [30.7, 31.7, 35.8, -1.8, 0.0, 0.0]}, "relaxation_volume_Å3": {"HSE06": 21.8, "DD-r²SCAN": 21.6, "r²SCAN": 22.0}, "relaxation_volume_with_the_Fermi_level_at_the_conduction_band_Å3": {"HSE06": 13.9, "DD-r²SCAN": 13.8, "r²SCAN": 14.0}, "slopes_of_the_formation_energy": {"meV_per_%_of_biaxial_strain": {"(0 0 1)": {"HSE06": -391, "DD-r²SCAN": -423, "r²SCAN": -401}}, "meV_per_%_of_strain_under_uniaxial_stress": {"[1 0 0]": {"HSE06": -181, "DD-r²SCAN": -195, "r²SCAN": -185}, "[0 1 0]": {"HSE06": -191, "DD-r²SCAN": -206, "r²SCAN": -196}}}}], "levels": [{"transition": "(0/-1)", "above_the_valence_band_eV": {"HSE06": 2.08, "DD-r²SCAN": 2.86, "r²SCAN": 1.3}, "growth_of_its_distance_from_the_valence_band_meV_per_GPa": {"HSE06": 0, "DD-r²SCAN": 0, "r²SCAN": 0}, "growth_of_its_distance_from_the_conduction_band_meV_per_GPa": {"HSE06": 24, "DD-r²SCAN": 25, "r²SCAN": 24}}, {"transition": "(-1/-2)", "above_the_valence_band_eV": {"HSE06": 3.07, "DD-r²SCAN": 3.97, "r²SCAN": 2.26}, "growth_of_its_distance_from_the_valence_band_meV_per_GPa": {"HSE06": 10, "DD-r²SCAN": 9, "r²SCAN": 12}, "growth_of_its_distance_from_the_conduction_band_meV_per_GPa": {"HSE06": 14, "DD-r²SCAN": 15, "r²SCAN": 13}}], "agreement_of_the_methods": "Each of the defect's volumes and slopes has 3 methods. Of the 17 that aren't close to zero, they agree on every sign, and their range is a median 7% of the largest size. They agree on the order of the charges' volumes.", "series_in_HSE06": {"hydrostatic_pressure": {"volume_change_%": [-1.5, 0.0, 1.5], "pressure_GPa": [3.61, 0.0, -3.33], "band_gap_eV": [7.323, 7.238, 7.152], "charge_0": {"change_in_formation_energy_meV": [440, 0, -429], "mean_distance_from_La_to_its_7_nearest_O_Å": [2.346, 2.359, 2.373], "mean_distance_from_N_to_its_1_nearest_Si_Å": [1.776, 1.784, 1.792]}, "charge_-1": {"change_in_formation_energy_meV": [441, 0, -433], "mean_distance_from_La_to_its_7_nearest_O_Å": [2.365, 2.379, 2.394], "mean_distance_from_N_to_its_1_nearest_Si_Å": [1.687, 1.693, 1.7]}, "charge_-2": {"change_in_formation_energy_meV": [476, 0, -473], "mean_distance_from_La_to_its_7_nearest_O_Å": [2.386, 2.4, 2.414], "mean_distance_from_N_to_its_1_nearest_Si_Å": [1.626, 1.632, 1.639]}, "(0/-1)_above_the_valence_band_eV": [2.084, 2.083, 2.079], "(-1/-2)_above_the_valence_band_eV": [3.105, 3.071, 3.031]}, "biaxial_strain_on_(0 0 1)": {"strain_%": [-2.0, -1.0, 0.0, 1.0, 2.0], "stress_GPa": [-9.11, -4.33, 0.0, 3.88, 7.31], "volume_change_per_unit_strain": 1.39, "band_gap_eV": [7.374, 7.32, 7.238, 7.15, 7.062], "rise_of_the_valence_top_beyond_its_mean_slope_meV": [-2, 1, 0, 5, 11], "charge_0": {"change_in_formation_energy_meV": [864, 420, 0, -394, -761], "mean_distance_from_La_to_its_7_nearest_O_Å": [2.335, 2.347, 2.359, 2.371, 2.384], "mean_distance_from_N_to_its_1_nearest_Si_Å": [1.765, 1.775, 1.784, 1.793, 1.801]}, "charge_-1": {"change_in_formation_energy_meV": [836, 405, 0, -386, -747], "mean_distance_from_La_to_its_7_nearest_O_Å": [2.355, 2.367, 2.379, 2.392, 2.404], "mean_distance_from_N_to_its_1_nearest_Si_Å": [1.681, 1.688, 1.693, 1.699, 1.703]}, "charge_-2": {"change_in_formation_energy_meV": [826, 399, 0, -391, -762], "mean_distance_from_La_to_its_7_nearest_O_Å": [2.378, 2.389, 2.4, 2.412, 2.423], "mean_distance_from_N_to_its_1_nearest_Si_Å": [1.621, 1.627, 1.632, 1.638, 1.643]}, "(0/-1)_above_the_valence_band_eV": [2.055, 2.068, 2.083, 2.091, 2.097], "(-1/-2)_above_the_valence_band_eV": [3.061, 3.065, 3.071, 3.066, 3.056]}, "uniaxial_stress_along_[1 0 0]_unless_another_is_named": {"strain_%": [-1.0, 0.0, 1.0], "stress_GPa": [-4.05, 0.0, 3.74], "volume_change_per_unit_strain": 0.66, "band_gap_eV": [7.277, 7.238, 7.197], "charge_0": {"direction": ["[1 0 0]", null, "[0 1 0]"], "change_in_formation_energy_meV": [169, 0, -220], "mean_distance_from_La_to_its_7_nearest_O_Å": [2.353, 2.359, 2.365], "mean_distance_from_N_to_its_1_nearest_Si_Å": [1.784, 1.784, 1.792]}, "charge_-1": {"direction": ["[1 0 0]", null, "[0 1 0]"], "change_in_formation_energy_meV": [176, 0, -201], "mean_distance_from_La_to_its_7_nearest_O_Å": [2.373, 2.379, 2.385], "mean_distance_from_N_to_its_1_nearest_Si_Å": [1.692, 1.693, 1.697]}, "charge_-2": {"direction": ["[1 0 0]", null, "[0 1 0]"], "change_in_formation_energy_meV": [183, 0, -193], "mean_distance_from_La_to_its_7_nearest_O_Å": [2.394, 2.4, 2.405], "mean_distance_from_N_to_its_1_nearest_Si_Å": [1.631, 1.632, 1.636]}, "(0/-1)_above_the_valence_band_eV": [2.09, 2.083, 2.102], "(-1/-2)_above_the_valence_band_eV": [3.078, 3.071, 3.079]}}, "run_times": ["HSE06 relaxation and search for lower states of the perfect supercell, in the DFT code (180 atoms): 38 s on one H200.", "HSE06 relaxation and search for lower states, in the DFT code, 3 runs (180 atoms): 41 to 68 s each on one H100.", "HSE06 relaxations and searches for lower states under strain of the perfect supercell, in the DFT code, 4 runs (180 atoms): 69 to 143 s each on one H200.", "HSE06 relaxations and searches for lower states under strain, in the DFT code, 3 runs (180 atoms): 249 to 480 s each on one H100.", "DD-r²SCAN relaxation and search for lower states of the perfect supercell, in the DFT code (180 atoms): 55 s on one H200.", "DD-r²SCAN relaxation and search for lower states, in the DFT code, 3 runs (180 atoms): 56 to 92 s each on one H100.", "r²SCAN relaxation and search for lower states of the perfect supercell, in the DFT code (180 atoms): 201 s on 16 vCPUs (AMD EPYC).", "r²SCAN relaxation and search for lower states, in the DFT code, 3 runs (180 atoms): 282 to 621 s each on 16 vCPUs (AMD EPYC 9755, Intel Xeon 6975P-C)."]}